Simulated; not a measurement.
{"property": "nucleation of a metal on a surface: a small cluster, flat against heaped", "metal": "Ir", "atoms": 6, "substrate": "monolayer WS₂", "series": ["Ir clusters on monolayer WS₂, by the number of atoms", "Clusters of 6 atoms on monolayer WS₂, by the metal", "Clusters of 6 Ir atoms, by the substrate"], "slab": "It's one free-standing layer. Its cell has 48 atoms.", "method": "Plane-wave PAW DFT, with a dipole correction, a 2×2 k-mesh and 0.03 eV of Gaussian smearing, from which the energies are extrapolated to none. r²SCAN+rVV10 (cutoff 570 eV) chose the structures. PBEsol (420 eV) and rev-vdW-DF2 (420 eV) relaxed those again wherever they give a value, with no wider search. Each of these has its own lattice constant. HSE06+D3(BJ) (420 eV) gives single points on r²SCAN+rVV10's structures. In the DFT code each final energy had a search for lower electronic states with collinear spins, which doesn't try every magnetic order. There is no spin–orbit, zero-point or thermal term, and no vibrations were calculated. The free atom is in each method's lowest state, which needn't be the real atom's.", "search": "The learned potentials PET-MAD-S v1.6.0 and PET-OMat-S v1.0.0 (with D3) and a third one relaxed 550 random, grown and altered starts, and any that split or came within 4.3 Å of its periodic image was dropped. r²SCAN+rVV10 at 450 eV on a 1×1 k-mesh shifted off Γ began to relax 22 of their low structures, and went on with 5, of which 2 had the full settings. A potential also chose some of the relaxations' steps, but every structure here ends on DFT's own forces (at most 0.06 eV/Å, or 0.08 in the other relaxed methods).", "definitions": "A cluster is heaped if an atom sits on top of others, or stands over 1.2 Å above one and clearly further from the slab, so an upright one counts. Any other is called flat, and can be tilted, puckered or even three-dimensional. Either may be a saddle. One under which a bond of the slab has parted counts apart, as reacted. Reactions, alloying and defects weren't searched for. But for their difference, the energies are of the lower of flat and heaped, and a positive binding is a gain.", "known_errors": "This method missed our own marks against measurements. In r²SCAN+rVV10, dimers' binding on metals had a median error of 47% (0.09 eV; always guessing the measured median gives 34%), too strong in 6 of 14, with the right sign in 10 of 11 changes over 0.1 eV. Lone atoms' binding, nearly all on metals, had a median error of 26% (0.53 eV; always guessing the measured median gives 15%), too strong in 21 of 26, with the right sign in 48 of 62 changes over 0.1 eV. Whether the flat cluster of six is the lower gave the observed wetting in 50 of 59 pairs, and wrongly said 'wets' in 9 and 'does not wet' in 0, while guessing that metals alone are wetted gets 50. No nitride, silica or passivated face was among these. A search of twice the effort from another seed, on 25 random pairs of this sort, ended over 0.1 eV lower for 8 of 129 structures and as much higher for 1 (by at most 1.2 eV, or 11% of that one's binding against free atoms). It found 6 forms that the first hadn't, and missed 3. With a denser mesh (and a metal one layer thicker) or a wider sheet, the binding per atom of 12 clusters of four against free atoms moved by at most 0.09 eV (2%). Heaped less flat moved by at most 0.11 eV (10% of its mean size), but for one case whose new search missed the lowest heap, by 2.0 eV.", "doubts": ["Some of these results are doubtful; see the notes after them."], "energies_eV": {"heaped less flat, for the whole cluster (positive if flat is lower)": {"r²SCAN+rVV10": -1.29, "PBEsol": -0.85, "rev-vdW-DF2": -1.01, "HSE06+D3(BJ)": -1.07}, "binding per atom, against lone adatoms": {"r²SCAN+rVV10": 1.94, "PBEsol": 1.77, "rev-vdW-DF2": 1.91, "HSE06+D3(BJ)": 1.63}, "binding of the last atom, against a lone adatom": {"r²SCAN+rVV10": 2.69, "PBEsol": 2.49, "rev-vdW-DF2": 2.69}, "energy per atom over the bulk metal": {"r²SCAN+rVV10": 2.84, "PBEsol": 2.87, "rev-vdW-DF2": 2.71}, "binding per atom, against free atoms": {"r²SCAN+rVV10": 4.74, "PBEsol": 5.5, "rev-vdW-DF2": 5.0, "HSE06+D3(BJ)": 4.37}, "binding against two clusters, of 4 and 2 atoms": {"r²SCAN+rVV10": 4.81, "PBEsol": 4.37, "rev-vdW-DF2": 4.69, "HSE06+D3(BJ)": 3.87}, "binding against two clusters, of 3 and 3 atoms": {"r²SCAN+rVV10": 4.62, "PBEsol": 4.1, "rev-vdW-DF2": 4.6}}, "agreement_on_the_sign": {"heaped less flat, for the whole cluster (positive if flat is lower)": "all 4 methods agree", "binding per atom, against lone adatoms": "all 4 methods agree"}, "structures_in_r²SCAN+rVV10": {"surface_cell_ang": [[12.68, 0.0], [6.34, 10.98]], "flat": {"shape": "planar", "raised_atoms": 0, "distances_between_neighbours_ang": [2.44, 2.44, 2.44, 2.44, 2.44, 2.44, 2.69, 2.7, 2.7], "each_atom's_nearest_in_the_slab_ang": ["S 2.14", "S 2.21", "S 2.14", "S 2.14", "S 2.20", "S 2.21"], "heights_over_the_clean_slab's_highest_atom_but_H_ang": [2.0, 2.13, 2.0, 2.0, 2.13, 2.13], "largest_move_of_a_slab_atom_but_H_ang": 0.13, "bader_charge_e": 0.17, "atoms'_Hirshfeld_moments_muB": [0.2, 0.2, 0.2, 0.2, 0.2, 0.2], "moment_of_the_cell_muB": 2.0, "highest_filled_and_lowest_empty_level_on_the_mesh_from_the_vacuum_eV": [-4.95, -4.69], "binding_within_the_cluster_lifted_off_and_frozen_eV": 21.47, "binding_of_that_frozen_cluster_to_the_slab_eV": 5.67, "distance_to_its_periodic_image_ang": 7.8, "atoms_from_its_middle_ang": ["Ir -1.35 -0.78 -0.06", "Ir -2.43 1.40 0.07", "Ir 0.00 1.56 -0.06", "Ir 1.35 -0.78 -0.06", "Ir 2.43 1.41 0.06", "Ir 0.00 -2.81 0.07"], "nearest_slab_atoms_ang": ["S 1.60 -0.93 -2.19", "S 0.00 1.85 -2.19", "S -1.61 -0.93 -2.19", "S 3.13 1.81 -1.99", "S 0.00 -3.62 -1.99", "S -3.13 1.81 -1.99"]}, "heaped": {"shape": "three-dimensional", "raised_atoms": 2, "distances_between_neighbours_ang": [2.34, 2.43, 2.44, 2.44, 2.45, 2.46, 2.47, 2.47, 2.48, 3.29], "each_atom's_nearest_in_the_slab_ang": ["S 2.21", "S 2.33", "S 2.19", "S 2.29", "S 4.53", "S 4.54"], "heights_over_the_clean_slab's_highest_atom_but_H_ang": [2.12, 2.2, 2.11, 2.19, 4.28, 4.28], "largest_move_of_a_slab_atom_but_H_ang": 0.13, "bader_charge_e": 0.27, "atoms'_Hirshfeld_moments_muB": [0.9, 0.8, 0.2, 0.2, 0.8, 0.9], "moment_of_the_cell_muB": 4.0, "highest_filled_and_lowest_empty_level_on_the_mesh_from_the_vacuum_eV": [-4.73, -4.15], "binding_within_the_cluster_lifted_off_and_frozen_eV": 23.39, "binding_of_that_frozen_cluster_to_the_slab_eV": 5.04, "distance_to_its_periodic_image_ang": 9.4, "atoms_from_its_middle_ang": ["Ir -0.84 1.41 -0.74", "Ir -1.56 -0.94 -0.66", "Ir 0.84 -1.42 -0.75", "Ir 1.57 0.93 -0.67", "Ir 0.32 1.13 1.41", "Ir -0.32 -1.12 1.42"], "nearest_slab_atoms_ang": ["S 0.88 -1.48 -2.94", "S -0.85 1.40 -2.96", "S 2.32 1.28 -2.80", "S -2.30 -1.36 -2.83"]}}, "states_in_HSE06+D3(BJ)": {"flat": {"moment_of_the_cell_muB": 2.0, "highest_filled_and_lowest_empty_level_on_the_mesh_from_the_vacuum_eV": [-5.14, -4.46]}, "heaped": {"moment_of_the_cell_muB": 6.0, "highest_filled_and_lowest_empty_level_on_the_mesh_from_the_vacuum_eV": [-4.78, -3.77]}, "clean slab": {"band_edges_from_the_vacuum_on_a_3x3_mesh_through_Gamma_eV": [-6.12, -3.79]}, "D3's_part_of_heaped_less_flat_which_can_jump_with_coordination_eV": 0.74}, "lone_adatom": {"binding_against_the_free_atom_eV": {"r²SCAN+rVV10": 2.8, "PBEsol": 3.74, "rev-vdW-DF2": 3.09, "HSE06+D3(BJ)": 2.74}, "in_r²SCAN+rVV10": {"each_atom's_nearest_in_the_slab_ang": ["S 2.22, S 2.24, S 2.24"], "heights_over_the_clean_slab's_highest_atom_but_H_ang": [1.14], "largest_move_of_a_slab_atom_but_H_ang": 0.17, "bader_charge_e": 0.15, "atoms'_Hirshfeld_moments_muB": [0.6], "moment_of_the_cell_muB": 1.0, "highest_filled_and_lowest_empty_level_on_the_mesh_from_the_vacuum_eV": [-5.17, -4.82]}}, "free_atom's_unpaired_electrons": {"r²SCAN+rVV10": 3.0, "PBEsol": 3.0, "rev-vdW-DF2": 3.0, "HSE06+D3(BJ)": 3.0}, "bulk_metal_cohesive_energy_eV": {"r²SCAN+rVV10": 7.58, "PBEsol": 8.38, "rev-vdW-DF2": 7.71}, "clean_slab_in_r²SCAN+rVV10": {"band_edges_from_the_vacuum_on_a_3x3_mesh_through_Gamma_eV": [-5.95, -3.98]}, "other_runs": "Those of the lone adatom, the clean slab and the other references are in this pair's record of two atoms, and each smaller cluster's in its own.", "notes_on_the_results": {"doubts": ["With 2 Ir a reacted structure lies lower in r²SCAN+rVV10, so the intact ones that the energies use are only metastable.", "The program questioned the state or energy of the heaped cluster in HSE06+D3(BJ) (unconfirmed_state)."]}, "run_times": ["relaxations with a learned potential, and not DFT, 5 runs (54 atoms): 1 to 18 s each on one shared H100.", "search for a cluster's structures on the learned potential PET-MAD-S v1.6.0 (54 atoms): 194 s on 8 vCPUs (AMD EPYC).", "search for a cluster's structures on the learned potential PET-OMat-S v1.0.0 (54 atoms): 161 s on 8 vCPUs (AMD EPYC).", "r²SCAN+rVV10 points of a first look at a cluster, in the DFT code, 11 runs (54 atoms): 82 to 311 s each on 8 vCPUs (AMD EPYC, Intel Xeon).", "r²SCAN+rVV10 points of a first look at a cluster (first steps chosen on PET-MAD-S v1.6.0, corrected to them), in the DFT code, 6 runs (54 atoms): 82 to 461 s each on 8 vCPUs (AMD EPYC, Intel Xeon).", "r²SCAN+rVV10 points of a first look at a cluster (first steps chosen on PET-OMat-S v1.0.0, corrected to them), in the DFT code, 5 runs (54 atoms): 147 to 267 s each on 8 vCPUs (AMD EPYC, Intel Xeon).", "r²SCAN+rVV10 points that relax a cluster, in the DFT code, 2 runs (54 atoms): 38 to 78 s each on 8 vCPUs (AMD EPYC).", "r²SCAN+rVV10 points that relax a cluster (first steps chosen on PET-MAD-S v1.6.0, corrected to them), in the DFT code, 2 runs (54 atoms): 111 to 120 s each on 8 vCPUs (AMD EPYC, Intel Xeon).", "r²SCAN+rVV10 points that relax a cluster (first steps chosen on PET-OMat-S v1.0.0, corrected to them), in the DFT code (54 atoms): 269 s on 8 vCPUs (AMD EPYC).", "r²SCAN+rVV10 points that relax a cluster, with the search for lower states, in the DFT code, 2 runs (54 atoms): 849 to 2,345 s each on 16 vCPUs (AMD EPYC, Intel Xeon).", "PBEsol points that relax a cluster, with the search for lower states, in the DFT code, 2 runs (54 atoms): 271 to 391 s each on 16 vCPUs (Intel Xeon 6975P-C, Intel Xeon Platinum 8488C).", "rev-vdW-DF2 points that relax a cluster, with the search for lower states, in the DFT code, 2 runs (54 atoms): 388 to 765 s each on 16 vCPUs (Intel Xeon).", "HSE06+D3(BJ) single point of a cluster on its slab, with the search for lower states, in the DFT code, 2 runs (54 atoms): 3,118 to 4,863 s each on 32 vCPUs (AMD EPYC, Intel Xeon).", "r²SCAN+rVV10 single points of a cluster lifted off its slab, with the search for lower states, in the DFT code, 2 runs (6 atoms): 538 to 948 s each on 8 vCPUs (AMD EPYC)."]}